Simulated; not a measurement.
{"material": "amorphous Si₄₉Al₂₈Ta₁₃Sc₁₀ oxynitride with 6% N", "family": "silicate, aluminate and oxynitride glasses", "design": {"Al": 28, "Mg": 0, "Sr": 0, "La": 0, "Y": 0, "Sc": 10, "Ta": 13, "Ti": 0, "nitrogen": 6}, "nominal_atomic_percent": {"Si": 17.37, "Al": 9.93, "Ta": 4.61, "Sc": 3.55, "O": 60.67, "N": 3.87}, "method": "One small cell of this glass, which a learned potential quenched from the melt. r²SCAN in the DFT code relaxed the atoms without spin, in a cell whose volume the potential had set, and HSE06 was run on the result. A gap lies between a cell's highest filled and lowest empty levels at Γ, so tail and defect states count. The formation energy is from the elements' crystals and O₂ and N₂ molecules, with no correction. The quench is many orders of magnitude faster than any real melt's, and the glass has no hydrogen or pores, so a deposited film may be denser or lighter. This composition may crystallise, unmix or lose nitrogen when it is really melted.", "check_against_measurements": "None of these values has been checked against measurements.", "atoms_in_the_cell": {"Al": 9, "N": 3, "O": 49, "Sc": 3, "Si": 14, "Ta": 3}, "shows_crystalline_order": false, "formation_energy_ev_per_atom": -2.921, "r2scan_gap_ev": 3.641, "hse06_gap_ev": 4.715, "relaxation": {"converged": true, "steps": 9, "energy_change_ev": -0.234, "largest_force_left_ev_per_angstrom": 0.06}, "structure_from_the_learned_potential": {"cubic_cell_side_angstrom": 10.398, "positions_angstrom": {"Al": [[4.281, 5.245, 8.796], [2.827, 5.611, 6.263], [5.277, 2.505, 7.32], [0.414, 6.411, 4.587], [2.398, 3.133, 8.339], [0.08, 4.328, 6.783], [6.568, 3.83, 9.911], [0.415, 1.701, 6.2], [8.51, 0.068, 4.489]], "N": [[1.981, 1.626, 5.12], [1.925, 5.498, 1.354], [9.917, 5.51, 3.262]], "O": [[3.673, 3.454, 2.286], [0.234, 0.295, 7.166], [6.03, 4.44, 3.558], [6.241, 1.114, 7.918], [4.861, 1.375, 5.678], [0.932, 2.958, 7.475], [5.358, 6.081, 7.712], [7.575, 2.323, 9.984], [7.621, 6.853, 7.133], [1.13, 2.17, 2.495], [3.716, 8.685, 4.266], [2.425, 2.903, 10.066], [0.172, 7.857, 1.288], [8.338, 3.172, 2.485], [10.129, 0.792, 4.353], [3.475, 2.067, 7.454], [6.421, 7.798, 9.428], [8.768, 8.947, 2.935], [1.847, 10.059, 3.028], [5.945, 4.121, 1.081], [7.296, 5.254, 9.255], [9.863, 5.631, 7.705], [3.895, 6.261, 10.134], [9.7, 7.253, 5.581], [7.121, 6.839, 3.789], [0.052, 3.923, 0.793], [8.016, 4.557, 4.944], [3.018, 8.047, 1.72], [5.13, 3.603, 8.838], [6.565, 3.456, 6.516], [4.423, 5.968, 2.284], [5.299, 8.581, 6.318], [8.564, 0.247, 8.724], [2.868, 7.336, 6.462], [7.591, 1.595, 4.912], [3.105, 9.968, 6.51], [6.432, 10.301, 10.268], [6.872, 9.609, 4.148], [8.453, 8.696, 0.296], [2.838, 4.803, 7.899], [4.225, 5.076, 5.434], [1.467, 7.476, 3.765], [9.41, 2.953, 6.155], [9.61, 8.326, 7.982], [8.336, 9.863, 6.205], [6.365, 8.425, 1.753], [8.385, 5.808, 1.264], [9.845, 0.281, 1.307], [1.194, 5.162, 5.639]], "Sc": [[6.242, 10.267, 6.021], [9.326, 2.22, 1.123], [6.061, 5.505, 5.516]], "Si": [[2.494, 8.553, 3.195], [9.334, 9.858, 7.519], [6.727, 6.521, 8.469], [6.858, 8.766, 0.235], [3.283, 1.121, 6.061], [9.27, 7.0, 7.092], [7.855, 3.043, 5.576], [4.983, 4.445, 2.317], [1.248, 1.014, 3.702], [3.32, 6.516, 1.219], [3.733, 8.562, 5.917], [7.183, 8.334, 3.172], [7.189, 0.899, 9.227], [9.52, 9.111, 1.427]], "Ta": [[7.976, 4.943, 2.963], [1.983, 3.524, 1.345], [10.347, 5.927, 1.482]]}}, "structure_relaxed_by_dft": {"cubic_cell_side_angstrom": 10.398, "positions_angstrom": {"Al": [[4.272, 5.263, 8.803], [2.802, 5.601, 6.269], [5.282, 2.506, 7.325], [0.393, 6.413, 4.583], [2.398, 3.15, 8.34], [0.053, 4.336, 6.794], [6.58, 3.875, 9.944], [0.413, 1.705, 6.196], [8.508, 0.054, 4.466]], "N": [[1.977, 1.64, 5.121], [1.948, 5.452, 1.379], [9.875, 5.552, 3.24]], "O": [[3.728, 3.426, 2.219], [0.257, 0.302, 7.167], [6.019, 4.396, 3.621], [6.269, 1.142, 7.929], [4.871, 1.364, 5.713], [0.918, 2.971, 7.492], [5.33, 6.097, 7.683], [7.6, 2.367, 9.989], [7.608, 6.884, 7.141], [1.129, 2.131, 2.498], [3.721, 8.672, 4.27], [2.463, 2.916, 10.056], [0.14, 7.854, 1.334], [8.348, 3.147, 2.506], [10.127, 0.782, 4.36], [3.467, 2.084, 7.449], [6.379, 7.852, 9.404], [8.738, 9.016, 2.911], [1.829, 10.025, 3.067], [6.084, 4.212, 1.178], [7.239, 5.311, 9.26], [9.829, 5.639, 7.715], [3.953, 6.224, 10.192], [9.683, 7.254, 5.584], [7.147, 6.82, 3.615], [0.085, 3.86, 0.809], [8.045, 4.546, 4.884], [3.031, 8.02, 1.731], [5.142, 3.626, 8.859], [6.579, 3.456, 6.488], [4.411, 5.939, 2.351], [5.267, 8.642, 6.345], [8.588, 0.27, 8.726], [2.873, 7.319, 6.439], [7.597, 1.598, 4.863], [3.058, 9.976, 6.476], [6.479, 10.353, 10.279], [6.848, 9.575, 4.175], [8.444, 8.654, 0.29], [2.822, 4.821, 7.918], [4.196, 4.956, 5.492], [1.49, 7.443, 3.779], [9.404, 2.947, 6.149], [9.616, 8.344, 7.976], [8.352, 9.892, 6.209], [6.333, 8.481, 1.729], [8.478, 5.647, 1.168], [9.827, 0.281, 1.238], [1.165, 5.161, 5.644]], "Sc": [[6.242, 10.264, 6.037], [9.362, 2.228, 1.159], [6.011, 5.396, 5.565]], "Si": [[2.502, 8.528, 3.202], [9.353, 9.878, 7.519], [6.687, 6.569, 8.451], [6.85, 8.802, 0.219], [3.282, 1.125, 6.06], [9.254, 7.019, 7.096], [7.866, 3.044, 5.519], [4.998, 4.436, 2.362], [1.245, 0.997, 3.712], [3.334, 6.485, 1.262], [3.706, 8.576, 5.92], [7.16, 8.358, 3.134], [7.223, 0.943, 9.231], [9.51, 9.119, 1.406]], "Ta": [[7.907, 4.932, 2.881], [2.004, 3.488, 1.344], [10.354, 5.928, 1.484]]}}, "run_times": ["a learned potential's quench at 7 K/ps in LAMMPS, 4 melts to a run, 4 runs (400 to 401 atoms): 3,809 to 6,083 s each on 4 vCPUs (AMD EPYC).", "a learned potential's quench of 6 small cells in LAMMPS (82 atoms): 232 s on 4 vCPUs (AMD EPYC).", "r²SCAN relaxation, 6 runs (81 to 82 atoms): 24 to 128 s each on 16 vCPUs (AMD EPYC, Intel Xeon).", "r²SCAN single point, 6 runs (81 to 82 atoms): 7 to 21 s each on 16 vCPUs (AMD EPYC, Intel Xeon).", "HSE06 single point, 6 runs (81 to 82 atoms): 21 to 29 s each on 16 vCPUs (Intel Xeon)."]}